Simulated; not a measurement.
{"subject": "a clean grain boundary", "material": "IrAl (CsCl type)", "boundary": "Σ3 (441)/(225)[1-10] asymmetric tilt boundary", "method": "Plane-wave PAW DFT in our DFT code, at 0 K, without vibrations or spin–orbit coupling. The cell is a periodic bicrystal of 96 atoms, with two equivalent boundaries about 13 Å apart. r²SCAN relaxed its atoms (to 0.01 eV/Å, from a shaken start in place of the program's test for saddles) and its third vector, with the other two held at r²SCAN's bulk lattice. The boundary's energy is the bicrystal's excess over the perfect crystal, on the same k-points in the plane. The work of separation is the energy to part one boundary into two faces in the same repeat, so it has no plastic work and no larger reconstruction. The faces are as the cut leaves them, and may keep part of the boundary. r²SCAN relaxed the faces on a coarser mesh, and their energy is on the bicrystal's. The values in PBEsol and RPBE are single points on r²SCAN's structures, scaled evenly to each method's own bulk volume. The bicrystal's mesh has 66 k-points, a Gaussian smearing of 0.15 eV is extrapolated to none, and the smooth cutoff's middle is 570 eV in r²SCAN, 450 eV in PBEsol and 450 eV in RPBE. The search for lower electronic states was on for these energies.", "search": "Potentials only proposed the structures. 1,212 trials, many with annealing, varied the grains' slide and the boundary's number of atoms, in repeats of up to 2 coincidence cells, at the crystal's own composition. Most ran on the learned potential NEP89, and the learned potential PET-MAD ranked the best. The first two searches, which were independent, ended on the same energy. r²SCAN relaxed 4 candidates, and this is the lowest that ended soundly, or the simplest within 0.003 J/m² plus 0.7% of it. The cut is the weakest that the potential found among 77 flat and wavy ones, with the two weakest compared in r²SCAN.", "lab_check": "Our energies of conducting compounds' boundaries have no lab check, as we found no usable measurement.", "our_tests": "These are of samples from all our crystals. Of 62 boundaries searched again, about three times as long and from other seeds, 4 fell by 3 to 5% in energy and no other by over 1%. In 30, grains 1.7 times as thick changed the energy by 1.3% on average (at most 6.5%), and the excess volume by 0.03 Å (10% of its mean). Relaxing 13 again, with no symmetry and the program's own tolerances and test for saddles, left 12 within 0.5%, while one grain of the other transformed. On six, VASP's r²SCAN was within 3% of our DFT code's in the work of separation, and in the energy within 4%, or 0.003 J/m² for a twin of 0.02.", "doubts": ["Its work of separation is an upper bound, as a larger repeat or a further search may find a weaker cut."], "geometry": {"disorientation_deg": 60.0, "lower_grain's_directions": {"x": "[1-10]", "y": "[11-8]"}, "r²SCAN_lattice_constants_A": [2.994, 2.994, 2.994], "in_series": ["the misorientation of the (111) twin, on other planes through [1-10], at 25.2° (the plane's inclination to (111))"]}, "boundary_energy_J_m2": {"r²SCAN": 1.414, "PBEsol": 1.41, "RPBE": 1.215}, "work_of_separation_J_m2": {"r²SCAN": 3.4, "PBEsol": 3.55, "RPBE": 2.77}, "agreement": "The methods agree on the sign of the boundary's energy, and span 14% of r²SCAN's value. The methods agree on the sign of the work of separation, and span 23% of r²SCAN's value.", "r²SCAN_form": {"about": "A bond joins unlike atoms within 3.24 Å, so any between like atoms go uncounted. An atom is disturbed if its nearest shells, of twelve or more atoms, lie, as a root mean square, over a tenth of the shortest bond from their places in either grain. A hole's radius is the distance from its middle to the nearest nucleus. Counts are for one boundary.", "excess_volume_A3_per_A2": 0.46, "repeat_in_coincidence_cells": 1, "repeat's_area_A2": 51.5, "the_boundary's_plane_is": "no mirror or glide plane", "disturbed_atoms_per_nm2": 36.9, "net_bonds_missing_per_nm2": 19.4, "bonds_cut_in_separation_per_nm2": 17.5, "shortest_distances_A": {"bicrystal": {"Al–Al": 2.38, "Al–Ir": 2.39, "Ir–Ir": 2.83}, "bulk": {"Al–Al": 2.99, "Al–Ir": 2.59, "Ir–Ir": 2.99}}, "roomiest_hole's_radius_A": {"bicrystal": 2.16, "bulk": 1.67}}, "r²SCAN_sites": {"about": "The 12 most disturbed of the boundary's unlike sites, and then the bulk's.", "columns": ["element", "height_over_the_boundary_A", "in_each_repeat", "bonds", "shortest_bond_A", "mean_bond_A", "voronoi_volume_A3"], "rows": [["Ir", -0.3, 1, 7, 2.49, 2.6, 14.8], ["Al", 0.41, 1, 6, 2.48, 2.56, 14.7], ["Ir", 1.14, 1, 7, 2.51, 2.58, 14.5], ["Al", 1.17, 1, 7, 2.4, 2.57, 13.0], ["Al", -0.89, 1, 7, 2.39, 2.55, 12.8], ["Al", -1.76, 1, 9, 2.49, 2.79, 16.0], ["Ir", -1.87, 1, 7, 2.53, 2.58, 14.0], ["Al", -1.08, 1, 7, 2.57, 2.61, 14.4], ["Ir", -1.46, 1, 7, 2.48, 2.55, 14.5], ["Al", 1.36, 1, 5, 2.55, 2.61, 16.1], ["Ir", 0.67, 1, 7, 2.53, 2.74, 16.0], ["Al", 2.22, 1, 7, 2.51, 2.64, 15.5], ["Ir", "bulk", null, 8, 2.59, 2.59, 13.4], ["Al", "bulk", null, 8, 2.59, 2.59, 13.4]]}, "r²SCAN_other_forms": [{"repeat_in_coincidence_cells": 1, "boundary_energy_J_m2": 1.531, "excess_volume_A3_per_A2": 0.53}, {"repeat_in_coincidence_cells": 2, "boundary_energy_J_m2": 1.572, "excess_volume_A3_per_A2": 0.48}], "r²SCAN_structure": {"about": "The relaxed bicrystal, in Cartesian Å. One boundary lies at z = 12.97, and the other at about 1.", "cell": [[4.234, 0.0, 0.0], [2.117, 12.16, 0.0], [-2.117, -5.722, 25.932]], "atoms": ["Ir 1.06 4.08 0.19", "Al 5.29 6.62 0.46", "Ir 3.18 1.91 1.16", "Al 1.06 0.41 1.75", "Ir 5.29 11.15 1.80", "Al 3.18 9.69 1.95", "Ir 5.29 8.26 2.32", "Al 3.18 6.80 2.34", "Al 3.18 3.92 2.63", "Ir 1.06 5.32 2.74", "Ir 1.06 2.43 3.28", "Al 3.18 0.92 3.53", "Ir 1.06 -0.61 3.92", "Al 5.29 10.10 4.09", "Ir 3.18 8.65 4.39", "Al 1.06 7.16 4.55", "Ir 3.18 5.71 4.83", "Al 1.06 4.26 5.04", "Ir 3.18 2.79 5.31", "Al 1.06 1.32 5.58", "Ir 3.18 -0.20 5.90", "Al 3.18 10.46 6.22", "Ir 5.29 9.00 6.45", "Al 3.18 7.53 6.68", "Ir 1.06 6.08 6.92", "Al 3.18 4.63 7.15", "Ir 1.06 3.16 7.39", "Al 3.18 1.70 7.62", "Ir 1.06 0.20 7.93", "Al 3.18 -1.32 8.26", "Ir 3.18 9.37 8.53", "Al 1.06 7.90 8.79", "Ir 3.18 6.45 9.01", "Al 1.06 5.00 9.28", "Ir 3.18 3.51 9.45", "Al 1.06 2.06 9.74", "Ir 3.18 0.61 9.92", "Al 1.06 -0.92 10.31", "Ir 5.29 9.73 10.56", "Ir 1.06 6.84 11.09", "Al 3.18 8.24 11.20", "Al 3.18 5.36 11.50", "Ir 1.06 3.90 11.51", "Al 3.18 2.47 11.88", "Ir 1.06 1.01 12.03", "Al 3.18 -0.41 12.08", "Ir 1.06 -1.91 12.67", "Al 1.06 5.54 13.38", "Ir 1.06 8.08 13.64", "Ir 3.18 1.10 14.10", "Al 3.18 -1.61 14.14", "Al 3.18 3.70 14.33", "Ir 3.18 6.23 14.66", "Al 3.18 8.81 14.84", "Al 1.06 1.91 15.19", "Ir 1.06 -0.70 15.28", "Ir 1.06 4.43 15.71", "Al 1.06 7.02 15.94", "Ir -1.06 -2.59 16.33", "Al 3.18 0.08 16.48", "Ir 3.18 2.64 16.74", "Al 3.18 5.22 16.98", "Ir 3.18 7.79 17.30", "Al 1.06 -1.78 17.53", "Ir 1.06 0.82 17.79", "Al 1.06 3.38 18.03", "Ir 1.06 5.96 18.34", "Al -1.06 -3.64 18.61", "Ir 3.18 -1.03 18.83", "Al 3.18 1.56 19.08", "Ir 3.18 4.13 19.36", "Al 3.18 6.70 19.63", "Ir 1.06 -2.86 19.88", "Al 1.06 -0.26 20.13", "Ir 1.06 2.31 20.41", "Al 1.06 4.88 20.68", "Ir 1.06 7.47 20.93", "Al -1.06 -2.08 21.16", "Ir 3.18 0.48 21.42", "Al 3.18 3.06 21.74", "Ir 3.18 5.62 21.97", "Al 1.06 -3.94 22.23", "Ir 1.06 -1.35 22.47", "Al 1.06 1.22 22.79", "Ir 1.06 3.80 23.03", "Al 1.06 6.36 23.29", "Ir -1.06 -3.13 23.44", "Al -1.06 -0.58 23.83", "Ir 3.18 2.01 24.05", "Ir 1.06 -5.02 24.48", "Al 3.18 4.52 24.58", "Al 1.06 -2.37 24.93", "Ir 1.06 0.21 25.11", "Al 1.06 2.74 25.44", "Al -1.06 -4.11 25.63", "Ir 1.06 5.34 25.66"]}, "run_times": ["search for the boundary's low forms, on the learned potential NEP89 (in LAMMPS) and the learned potential PET-MAD, 2 runs: 992 to 1,010 s each on 16 vCPUs (AMD EPYC).", "r²SCAN relaxation of the bulk, in our DFT code (2 atoms): 16 s on 16 vCPUs (AMD EPYC).", "r²SCAN relaxation of one form of the boundary, with single points of it and of the perfect crystal, in our DFT code, 3 runs (96 to 106 atoms): 507 to 863 s each on 16 vCPUs (AMD EPYC).", "r²SCAN relaxation of one form of the boundary, with single points of it and of the perfect crystal, in our DFT code (188 atoms): 750 s on 32 vCPUs (Intel Xeon).", "r²SCAN single points of the bicrystal and the perfect crystal, in our DFT code, 2 runs (96 atoms): 3,667 to 3,856 s each on 16 vCPUs (AMD EPYC).", "search for the weakest cut, on the learned potential PET-MAD (96 atoms): 72 s on 16 vCPUs (AMD EPYC).", "r²SCAN relaxation and single point of the cleaved cell, in our DFT code, 2 runs (96 atoms): 939 to 1,057 s each on 32 vCPUs (AMD EPYC).", "PBEsol relaxation of the bulk, in our DFT code (2 atoms): 14 s on 16 vCPUs (AMD EPYC).", "PBEsol single points of the bicrystal and the perfect crystal, in our DFT code (96 atoms): 1,138 s on 16 vCPUs (AMD EPYC).", "PBEsol single point of the cleaved cell, in our DFT code (96 atoms): 326 s on 32 vCPUs (AMD EPYC).", "RPBE relaxation of the bulk, in our DFT code (2 atoms): 12 s on 16 vCPUs (AMD EPYC).", "RPBE single points of the bicrystal and the perfect crystal, in our DFT code (96 atoms): 1,356 s on 16 vCPUs (AMD EPYC).", "RPBE single point of the cleaved cell, in our DFT code (96 atoms): 297 s on 32 vCPUs (Intel Xeon).", "r²SCAN single points of the bicrystal and the perfect crystal, in our DFT code (188 atoms): 2,707 s on 32 vCPUs (AMD EPYC)."]}